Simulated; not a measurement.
{"series": "Selective deposition: HfI₄ [hafnium tetraiodide] on a layer of EtOH [ethanol] on each surface", "what_changes": "the surface", "about": "These values are gathered from the members' own records, and the series may have further members that aren't given here. A pair of members is compared in the methods that have both. The methods disagree on it if two put it in opposite orders, each by more than any stated margin, and it's otherwise too close to tell if one is within that margin. Signs are counted likewise. A percentage is null where the mean size is within the margin. Agreement between methods doesn't show that they're right.", "quantities": [{"quantity": "the whole precursor's adsorption energy on the full layer, in eV", "methods_and_checks": ["Plane-wave PAW DFT on slabs in the DFT code. Learned potentials proposed the structures, r²SCAN+rVV10 converged them, and any other method is a single point on those. Energies have no zero-point terms. Each member has the fastest of its searched reactions, by transition-state theory at 250 °C and 10 Pa, so the sort can change along the series. A product can fall back until its by-product leaves, or until a further step uses it up, which is assumed to take a second. An H atom that splits off an arriving molecule on a metal is assumed not to return. The layer is one packing in a small periodic cell, on an ideal slab, and a missing molecule repeats in every cell. A real layer has a range of gaps, and boundaries and dirt, and can spread aside to make room. A co-reactant can also change it, as by hydrolysing a silane's remaining ligands. So these numbers don't say whether a real film grows. No barrier in a layer has been checked against a measurement. Forty cases on layers were searched again, from another seed and with twice the effort. In r²SCAN+rVV10, 76 bound states moved by 0.06 eV on average (5% of the binding), and three were lower by 0.2 to 0.9 eV. 126 reactions' tops moved by 0.15 eV (13% of their mean distance from the gas's level): 12 were lower by 0.2 to 1.3 eV, and 14 higher by 0.2 to 1.0. So the fastest rate at 250 °C moved over a hundredfold on 17 of 75 faces. Both searches share their potentials and their rules for sites, and can miss the same path. These are calculated steps on ideal slabs, and no forecast of whether or where a film grows, even where the methods agree. A rule that we built on such steps called 22 of 50 published cases of selective deposition rightly (44%), where always saying “no selectivity” gets 25."], "members": [{"member": "bare Cu(111)", "r²SCAN+rVV10": -0.46, "rev-vdW-DF2": -0.42, "optB88-vdW": -0.62}, {"member": "bare Ru(0001)", "note": "It binds more strongly beyond a barrier to its entry.", "r²SCAN+rVV10": -0.57, "rev-vdW-DF2": -0.5, "optB88-vdW": -0.71}, {"member": "bare W(110)", "r²SCAN+rVV10": -0.61, "rev-vdW-DF2": -0.54, "optB88-vdW": -0.75}]}, {"quantity": "the energy of the fastest reaction's top on the full layer, from the reactants, in eV"}, {"quantity": "the whole precursor's adsorption energy on the layer with one molecule missing, in eV", "methods_and_checks": ["Plane-wave PAW DFT on slabs in the DFT code. Learned potentials proposed the structures, r²SCAN+rVV10 converged them, and any other method is a single point on those. Energies have no zero-point terms. Each member has the fastest of its searched reactions, by transition-state theory at 250 °C and 10 Pa, so the sort can change along the series. A product can fall back until its by-product leaves, or until a further step uses it up, which is assumed to take a second. An H atom that splits off an arriving molecule on a metal is assumed not to return. The layer is one packing in a small periodic cell, on an ideal slab, and a missing molecule repeats in every cell. A real layer has a range of gaps, and boundaries and dirt, and can spread aside to make room. A co-reactant can also change it, as by hydrolysing a silane's remaining ligands. So these numbers don't say whether a real film grows. No barrier in a layer has been checked against a measurement. Forty cases on layers were searched again, from another seed and with twice the effort. In r²SCAN+rVV10, 76 bound states moved by 0.06 eV on average (5% of the binding), and three were lower by 0.2 to 0.9 eV. 126 reactions' tops moved by 0.15 eV (13% of their mean distance from the gas's level): 12 were lower by 0.2 to 1.3 eV, and 14 higher by 0.2 to 1.0. So the fastest rate at 250 °C moved over a hundredfold on 17 of 75 faces. Both searches share their potentials and their rules for sites, and can miss the same path. These are calculated steps on ideal slabs, and no forecast of whether or where a film grows, even where the methods agree. A rule that we built on such steps called 22 of 50 published cases of selective deposition rightly (44%), where always saying “no selectivity” gets 25."], "members": [{"member": "bare Cu(111)", "r²SCAN+rVV10": -3.66, "rev-vdW-DF2": -3.12, "optB88-vdW": -3.22}, {"member": "bare Ru(0001)", "note": "It binds more strongly beyond a barrier to its entry.", "r²SCAN+rVV10": -0.49, "rev-vdW-DF2": -0.42, "optB88-vdW": -0.61}, {"member": "bare W(110)", "r²SCAN+rVV10": -0.56, "rev-vdW-DF2": -0.45, "optB88-vdW": -0.64}]}, {"quantity": "the energy of the fastest reaction's top on the layer with one molecule missing, from the reactants, in eV"}]}